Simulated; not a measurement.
{"property": "binding of a point defect to a dislocation", "host": "Al", "host_structure": "fcc", "dislocation": "1/2⟨110⟩ 60° dislocation", "burgers_vector": "1/2⟨110⟩, 2.84 Å long", "line": "⟨110⟩", "glide_plane": "{111}", "defect": "Pt in place of Al", "series": ["Substitutes for Al, and its vacancy, at the 1/2⟨110⟩ 60° dislocation in Al, by defect", "Pt in place of Al at the dislocations of Al, by dislocation", "Substitutional Pt at the 1/2⟨110⟩ 60° dislocation in fcc elements, by host"], "definition": "The defect's energy in the perfect crystal less that at its best place found at the core, each over the same cell without it, so that a positive value means attraction. The defect is defined by the atoms added and removed, and may take any shape.", "cell": "A periodic cell of 630 atoms, 8.5 Å long along the line, has two straight dislocations of opposite sign. Each lies 24 Å from the nearest other, and the cell was strained to cancel its mean normal stresses across the line, which leaves shear stresses of up to 0.4 GPa. Like dislocations repeat every 43 Å on a glide plane, which makes a split or spread core narrower than a lone one. One dislocation takes the defect.", "method": "Plane-wave PAW DFT in our DFT code, at 0 K, with no vibrations or spin–orbit coupling. Every run has a cutoff of 330 eV (the middle of its fade, and below the program's default for many elements) and Gaussian smearing of 0.25 eV. PBEsol relaxed the structures, at its own lattice. The values in r²SCAN and RPBE are single points on those, scaled to each one's own volume. Each supercell's energy follows our DFT code's search for lower electronic states, magnetic ones included. The reference is a perfect supercell of 243 atoms with the same length along the line. Forces are under 0.02 eV/Å, with the atoms over 11 Å across the line from the defect held, on a 1×1×2 k-mesh that is shifted by a quarter step. Half-shifted meshes of 2×2×7 and 3×3×7 in the two cells, run from the same moments with no new search, change PBEsol's binding by +0.08 eV, which is added to each method's value. They also decide between places within 0.08 eV.", "search": "At the core the learned potential PET-MAD made 39 relaxations, from unlike sites and from random leaps. DFT relaxed 5 structures: the lowest of those and some sites picked for their strain or bonding. The perfect crystal was searched likewise, with 1 in DFT.", "known_errors": "This kind of calculation narrowly missed its check against measurements. r²SCAN gave 9 of 13 bindings within a factor of 1.5 (median error 18%), while H in Al, N in Fe, O in Ta and Ag in Al were 36 to 70% too weak. Differences between like cases had 13 of 16 signs right, but a median error of 53%, where 50% was allowed. That covers only the hosts Al, Fe, Ni, Cu, Ag, Ta and W. In a test with embedded-atom potentials, this cell bound a vacancy 15% more strongly in Al and 26% more strongly in Cu than a cell over twice as wide. In 5 DFT repeats, a line at least half as long again changed the binding by 0.015 eV (3%) on average. In 11 random cases, a search twice as wide and from another seed changed none by over 0.03 eV (3%). On nine bindings in Al, Cu, Mo and W, eight of them in smaller cells, r²SCAN in VASP differed by 0.012 eV (2%) on average, and by at most 0.035 eV (9%). On 27 in Al, Nb and Ta it differed by 0.029 eV (4%) on average, and most for Fe, whose moments differed too: by 0.12 eV (14%) in Ta, and by 0.23 eV in Nb, where our DFT code found no binding. In 58 tests of r²SCAN, PBEsol and RPBE on small cells, these settings gave forces within 0.5% of those at 600 eV with the default cores.", "binding_energy_eV": {"PBEsol": 0.26, "r²SCAN": 0.25, "RPBE": 0.25}, "agreement": "All find attraction. They span 0.01 eV, or 4% of their mean size.", "by_place": {"about": "PBEsol's binding at each unlike place that it relaxed, on the relaxations' mesh, plus the finer meshes' change of the best place's binding. So the other rows can be 0.1 eV off.", "columns": ["x from the core's middle (Å)", "y", "the clean site's volume (% over the crystal's)", "nearest atoms", "binding (eV)"], "rows": [[-2.6, -1.1, -2.3, "11 Al at 2.64–2.87 Å", 0.26], [4.4, -1.2, -0.4, "11 Al at 2.63–2.94 Å", 0.22], [-1.9, -3.5, -2.6, "12 Al at 2.70–3.01 Å", 0.04], [6.2, -12.6, -0.1, "12 Al at 2.75–2.83 Å", 0.02, "between the dislocations"], [-3.2, 1.4, 8.2, "10 Al at 2.61–2.92 Å", -0.05]]}, "structures_in_PBEsol": {"about": "Of the main states. Atoms are given in Å from the guest, with z along the line, and at the core y normal to {111}. The crystal's nearest neighbours are 2.84 Å apart. A Löwdin charge depends on its basis, and suits only a comparison of the two places.", "clean_core": {"atoms_unlike_the_crystal's_by_common_neighbour_analysis_in_2.84_ang_of_line": {"hcp": 4, "other": 4}}, "at_the_core": {"ang_from_the_core's_middle": 2.9, "side": "the extra half-plane's (compressed)", "clean_site's_Voronoi_volume_percent_over_the_crystal's": -2.3, "nearest_atoms": "11 Al at 2.64–2.87 Å", "ang_off_its_site": 0.12, "host_atoms_that_moved_over_0.3_bonds": 0, "Lowdin_charge_e": 0.47, "moment_added_to_the_cell_muB": 0.0, "atoms": ["Pt 0.00 0.00 0.00", "Al -2.27 0.26 -1.32", "Al 2.26 0.16 1.39", "Al 2.27 0.14 -1.37", "Al 0.04 2.39 -1.25", "Al -1.62 -2.15 -0.02", "Al -2.26 0.25 1.45", "Al 0.75 -2.23 1.35", "Al 0.00 0.05 -2.79", "Al 0.75 -2.25 -1.46", "Al 0.05 2.40 1.51", "Al 0.00 0.04 2.87", "Al -2.70 2.63 0.15", "Al 2.91 2.53 0.17", "Al 3.14 -2.27 -0.11", "Al -1.64 -2.20 2.84", "Al -1.64 -2.20 -2.87"]}, "in_the_perfect_crystal": {"nearest_atoms": "12 Al at 2.79–2.80 Å", "ang_off_its_site": 0.0, "host_atoms_that_moved_over_0.3_bonds": 0, "Lowdin_charge_e": 0.47, "moment_added_to_the_cell_muB": 0.0, "atoms": ["Pt 0.00 0.00 0.00", "Al -0.80 2.28 -1.40", "Al 1.62 2.28 0.00", "Al 0.80 -2.28 1.40", "Al 2.42 0.00 -1.40", "Al -1.62 -2.28 0.00", "Al -2.42 0.00 1.40", "Al -0.80 2.28 1.40", "Al 0.80 -2.28 -1.40", "Al -2.42 0.00 -1.40", "Al 2.42 0.00 1.40", "Al 0.00 0.00 -2.80", "Al 0.00 0.00 2.80", "Al 1.65 2.33 -2.85", "Al -1.65 -2.33 -2.85", "Al -1.65 -2.33 2.85", "Al 1.65 2.32 2.85", "Al -3.30 2.32 0.00", "Al 3.30 -2.33 0.00"]}}, "run_times": ["PBEsol relaxation of the host alone in the dipole's cell, with a search for lower electronic states, in our DFT code (630 atoms): 513 s on 32 vCPUs (AMD EPYC).", "a search of a defect's sites and shapes, with the learned potential PET-MAD, 2 runs (243 to 630 atoms): 123 to 174 s each on 16 vCPUs (AMD EPYC).", "PBEsol relaxation of the defect in the dipole's cell, with a search for lower electronic states, in our DFT code, 5 runs (630 atoms): 35 to 36 s each on one H100.", "PBEsol single point of the host alone in the dipole's cell, on a finer mesh, in our DFT code (630 atoms): 22 s on one H100.", "PBEsol single point of the defect in the dipole's cell, on a finer mesh, in our DFT code, 2 runs (630 atoms): 26 s each on one H100.", "r²SCAN single point of the defect in the dipole's cell, with a search for lower electronic states, in our DFT code (630 atoms): 45 s on one H100.", "r²SCAN single point of the host alone in the dipole's cell, with a search for lower electronic states, in our DFT code (630 atoms): 591 s on 32 vCPUs (AMD EPYC).", "RPBE single point of the defect in the dipole's cell, with a search for lower electronic states, in our DFT code (630 atoms): 30 s on one H100.", "RPBE single point of the host alone in the dipole's cell, with a search for lower electronic states, in our DFT code (630 atoms): 409 s on 32 vCPUs (AMD EPYC).", "PBEsol relaxation of the host alone in the perfect supercell, with a search for lower electronic states, in our DFT code (243 atoms): 136 s on 8 vCPUs (AMD EPYC).", "PBEsol relaxation of the defect in the perfect supercell, with a search for lower electronic states, in our DFT code (243 atoms): 12 s on one H100.", "PBEsol single point of the host alone in the perfect supercell, on a finer mesh, in our DFT code (243 atoms): 67 s on 32 vCPUs (AMD EPYC).", "PBEsol single point of the defect in the perfect supercell, on a finer mesh, in our DFT code (243 atoms): 12 s on one H100.", "r²SCAN single point of the defect in the perfect supercell, with a search for lower electronic states, in our DFT code (243 atoms): 13 s on one H100.", "r²SCAN single point of the host alone in the perfect supercell, with a search for lower electronic states, in our DFT code (243 atoms): 176 s on 8 vCPUs (AMD EPYC).", "RPBE single point of the defect in the perfect supercell, with a search for lower electronic states, in our DFT code (243 atoms): 10 s on one H100.", "RPBE single point of the host alone in the perfect supercell, with a search for lower electronic states, in our DFT code (243 atoms): 156 s on 8 vCPUs (AMD EPYC)."]}